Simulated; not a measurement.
{"formula": "CaAu2P4", "space_group": "Fddd", "property": "Bader charges", "method": {"name": "r²SCAN, with Bader's analysis of the density", "program": "our DFT code", "known_error": "In our tests on over 100 crystals, our DFT code's and VASP's mean charges of an element differed by 0.01 e in the median, and by about 0.3 e at most, in perchlorates, where our DFT code's match a calculation with all the electrons."}, "notes": ["A Bader charge is not an oxidation state: in a salt it's usually smaller, and in an alloy it also counts how the atoms share the space.", "Our own script averages the atoms' charges, and gives any maximum of the density on a bond between two like atoms of a non-metal or metalloid to those atoms.", "Electrons between the atoms, as in an electride, count as an atom's unless the density has a maximum there.", "The values leave out spin–orbit coupling.", "The remaining notes are on the crystal's structure and ground state.", "The ground state's two gaps alone don't show whether spin–orbit coupling has inverted the bands."], "caution": "The crystal's structure or ground state is in some doubt; see the notes after the results.", "values": {"mean_charges_e": {"Ca": 1.52, "Au": -0.34, "P": -0.21}, "mean_basin_volumes_Å3": {"Ca": 14.8, "Au": 27.6, "P": 20.2}}, "structure": {"origin_choice": 2, "cell": {"a": 5.674, "b": 9.625, "c": 22.128}, "sites": [["Ca", "8a", 0.125, 0.125, 0.125], ["Au", "16g", 0.125, 0.125, 0.3035], ["P", "32h", 0.0437, 0.0196, 0.5482]], "relaxed_in": "r²SCAN", "starting_structure": "a guess, made by putting other elements into another crystal's structure, and relaxing or resizing it with learned potentials"}, "ground_state": {"method": "r²SCAN", "program": "our DFT code", "energy_above_hull_meV_per_atom": 75, "magnetic_order": "none"}, "notes_on_the_results": {"notes": ["The remaining notes are on the crystal's structure and ground state.", "The ground state's bands, in r²SCAN, touch or overlap only slightly, and that functional can close a real gap."]}, "run_times": {"this_property": ["Our DFT code, r²SCAN single point with Bader charges (14 atoms, 300 k-points): 12 s on 16 vCPUs (AMD EPYC)."]}}